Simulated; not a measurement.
{"material": "Fd-3m Fe₃O₄(100) on C2/m Al₂O₃(100)", "family": "metals on semiconductors and insulators", "design": {"substrate": "Al2O3 C2/m", "film": "Fe3O4", "fit": 1}, "method": "One abrupt interface between two stoichiometric slabs in vacuum, at 0 K, with the film strained to the substrate. Indices are on the axes of each space group's standard setting. Each crystal was relaxed beforehand in r²SCAN+rVV10 in VASP. The learned potential PET-MAD ranked its faces and endings, and with D3 chose the arrangement, and but for magnetic metals and some other magnets set the film's thinning and inner displacements and each slab's far face, which DFT holds as they are. r²SCAN+rVV10 in our DFT code (PAW, 480 eV, dipole correction) relaxed up to 6 Å on each side of the interface, and the same atoms of each slab alone, for up to three pairs of endings. The values are those of the pair with the highest work of separation less the cost of its two cuts, which is the potential's less what the bare slabs gain in DFT. Band edges are those of the unstrained bulk crystals in HSE06, plus any spin–orbit shift from r²SCAN in VASP, lined up by the atoms' potentials in each slab's middle, and followed to the interface along any field there.", "check_against_measurements": {"summary": "The barriers were compared with published measurements on 249 pairs, whatever face was measured and with a pair's two barriers related by its measured gap, and were 0.45 eV off for electrons and 0.53 for holes (root mean square), with the largest misses on wide gaps. Their differences between two substrates under one metal beat predicting none, though for electrons only narrowly without the gaps of over 5 eV, but those between two metals on one substrate didn't: they were 0.44 eV off against 0.38, though 70% of those measured at 0.2 eV or more had the right sign. The works were compared with those of 62 pairs, mostly from liquid drops on ceramics or glass and then raised by 28% (the median by which the solid metals' calculated surface energies exceed their liquids' measured surface tensions), and were 0.76 J/m² too high on average, most of all on nitrides, SiC and diamond, and their differences were worse than predicting none (1.04 against 0.54 J/m²). The dipole is unchecked. Where two metals' barriers were calculated to differ by 0.65 eV or more, the measured difference was typically a third of that, so a ranking of metals is the calculation's, and may not hold in real contacts. The 25 electron barriers that were calculated at 0.6 eV or less, with 1.5 eV or more for holes, were 0.5 eV too low on average. About a fifth of the library was added after this comparison: most of its magnets, ordered alloys and semimetals, every crystal of over 24 atoms, and those with Pr, Nd or a noble gas. Eleven electron barriers with those metals, seven of them Cr's, were then 0.77 eV off, or 0.43 without Cr on BN, which was 2.2 eV too low. Three more were stopped unfinished.", "properties": {"electron barrier": {"bar": "missed, with an error in a change of substrate of 0.63 eV, against a bar of 0.40 and 1.31 for predicting no change", "least_change_taken_as_resolved": "0.65 eV"}, "hole barrier": {"bar": "missed, with an error in a change of substrate of 0.80 eV, against a bar of 0.40 and 1.71 for predicting no change", "least_change_taken_as_resolved": "0.8 eV"}}, "failed": {"a barrier's change between two metals on one substrate": "an error of 0.44 eV, against a bar of 0.40 and 0.38 for predicting no change", "work of separation": "an error in a change of 1.04 J/m², against a bar of 0.45 and 0.54 for predicting no change"}}, "known_limit": "Against measurements of liquid metals on crystals with a gap, this method's works of separation did worse than predicting no change. They are those of ideal, clean faces, and can be many times the measured ones, above all on diamond, SiC and nitrides. Our DFT code often warns that a k-mesh, which is shifted off Γ, lacks the crystal's symmetry. For 107 bulk crystals with that warning, the HSE06 gaps were within 0.1 eV of VASP's. Its effect on the slabs is untested.", "warnings": ["r²SCAN often makes a magnetic metal's moments too large, as it may Fe₃O₄'s.", "Nothing tests how far the two crystals would react in time, or whether this interface could be grown. Other faces, endings or oxygen contents can give very different values."], "substrate": {"formula": "Al2O3", "space_group": "C2/m", "lattice_lengths_A": [11.754, 2.903, 5.61], "face": "(100)", "cells_in_the_ending": 1, "outer_planes_before_relaxing": "AlO₂, Al at 0.9 Å, O₂ at 2.0 Å", "on_the_relaxed_bare_face": "each element's outermost atom lies at a depth of 0.0 Å for O and 0.3 Å for Al", "hse06_gap_eV": 6.64, "r2scan_rvv10_gap_without_spin_orbit_coupling_eV": 5.57, "spin_orbit_coupling_included": false, "bare_ionisation_energy_eV": 7.94, "bare_electron_affinity_eV": 1.3}, "film": {"formula": "Fe3O4", "space_group": "Fd-3m", "lattice_lengths_A": [8.33, 8.33, 8.33], "face": "(100)", "cells_in_the_ending": 1, "outer_planes_before_relaxing": "Fe, Fe₂O₄ at 1.0 Å, Fe at 2.1 Å", "on_the_relaxed_bare_face": "each element's outermost atom lies at a depth of 0.0 Å for Fe and 0.3 Å for O", "note": "The lattice lengths are the unstrained crystal's, and the bare levels the strained film's.", "bare_work_function_eV": 3.32}, "fit": "1 cell of Fe₃O₄(100) on 2 of Al₂O₃(100), with [01-1] along [001], in 32.6 Å² and 122 atoms; the film is strained by −1.4% and −4.8% in the plane and +3.4% along its normal", "values": {"electron_barrier_eV": 2.35, "hole_barrier_eV": 4.29, "work_of_separation_J_per_m2": 1.82, "shortest_distance_across_A": 1.91, "interface_dipole_eV": -0.33}, "standard_errors": {}, "definitions": {"electron_barrier_eV": "The substrate's conduction edge less the Fermi level.", "hole_barrier_eV": "The Fermi level less the substrate's valence edge.", "work_of_separation_J_per_m2": "The energy to part the interface into two relaxed slabs, with the film still strained.", "shortest_distance_across_A": "The shortest distance between an atom of the substrate and one of the film.", "interface_dipole_eV": "How far joining raises the film's levels against the substrate's, from where a common vacuum level puts them."}, "search": ["the learned potential PET-MAD, with D3's dispersion, relaxed 32 placings of 2 pairs of endings, and has a work of separation of 1.88 J/m² for this one", "Al₂O₃ ends, before relaxing and in one cell of its face, in AlO₂, Al at 0.9 Å, O₂ at 2.0 Å", "Fe₃O₄ ends, before relaxing and in one cell of its face, in Fe, Fe₂O₄ at 1.0 Å, Fe at 2.1 Å", "the potential has no spin, and was given V in place of Fe", "in the search, magnetic Fe₃O₄ kept its bulk's structure throughout"], "other_endings": ["in the same DFT with Fe₃O₄ ending in Fe₂O₄, Fe at 1.1 Å, Fe₂O₄ at 2.1 Å, which ranks 0.51 J/m² behind: electron barrier 4.16 eV, hole barrier 2.48 eV, dipole −0.56 eV and work of separation 1.59 J/m², with a bare work function of 4.89 eV for Fe₃O₄ and Fe–O nearest across (its joined cell's furthest atom, of O, moved 0.16 Å)"], "bonding": "shortest distance across 1.91 Å (O–Al, the film's atom first); contacts within 1.17 times their covalent radii and 0.7 Å of both atoms' shortest: O–Al 6.1 per nm² at 1.91 Å, Fe–O 9.2 per nm² at 2.20–2.30 Å, Fe–Al 3.1 per nm² at 2.63 Å", "magnetism": ["bulk Fe₃O₄ is ferrimagnetic, with 3.8 µB on Fe (opposed) and 3.8 µB on Fe and 4.0 µB for each formula unit, which came lowest from 7 collinear starts in VASP's r²SCAN before it was relaxed, by 116 meV for each magnetic atom; longer and non-collinear orders weren't tried, and the real crystal's may differ", "in our DFT code's spheres, which differ from VASP's, its magnetic atoms nearest the interface have 3.0 to 3.6 µB on Fe, against 3.2 to 3.5 µB on Fe at the bare face; inside the slab they have 3.4 µB on Fe", "with spins started as in the bulk, the joined cell has 26.0 µB, and its parts 26.0"], "moments_of_the_structures_atoms_bohr_magnetons": [-0.0, 0.0, -0.0, -0.0, 0.0, 0.0, 0.0, 0.0, 0.0, -0.0, 0.0, -0.0, 0.0, 0.0, 0.0, 0.0, 0.0, -0.0, 0.0, 0.0, -0.0, 0.0, 0.0, -0.0, -0.0, -0.0, -0.0, -0.0, -0.0, -0.0, -0.0, 0.0, 0.0, -0.0, -0.0, 0.0, 0.0, -0.0, -0.04, -0.04, -0.0, 0.0, -0.0, -0.0, 0.0, -0.0, -0.0, -0.0, 0.0, -0.0, 0.0, -0.0, 0.0, 0.0, 0.0, 0.0, 0.0, -0.0, -0.0, 0.0, -0.0, 0.0, -0.0, -0.0, -0.0, -0.0, -0.0, 0.0, -0.0, -0.0, 0.0, -0.0, 0.0, 0.0, -0.0, 0.0, 0.0, -0.0, 0.04, 0.03, 0.05, 0.05, 3.75, 3.75, 0.48, 0.48, -3.46, 0.13, 0.13, 3.7, 3.68, 0.15, 0.15, -3.46, 0.06, 0.07, 3.56, 3.56, 0.07, 0.05, -3.45, 0.06, 0.05, 3.42, 3.48, 0.07, 0.07, -3.48, 0.04, 0.03, 3.47, 3.46, 0.07, 0.06, -3.5, 0.09, 0.09, 3.56, 3.54, 0.03, 0.03, -2.98], "structure": {"cell_A": [[0.0, 5.61, 0.0], [-5.806, 0.0, 0.0], [0.0, 0.0, 48.0]], "symbols": "O O Al Al O O Al Al O O O O Al Al O O Al Al O O O O Al Al O O Al Al O O O O Al Al O O Al Al O O O O Al Al O O Al Al O O O O Al Al O O Al Al O O O O Al Al O O Al Al O O O O Al Al O O Al Al O O O O Fe Fe O O Fe O O Fe Fe O O Fe O O Fe Fe O O Fe O O Fe Fe O O Fe O O Fe Fe O O Fe O O Fe Fe O O Fe", "substrate_atoms": 80, "positions_from_the_learned_potential_A": [[-1.45, 1.14, 6.93], [-1.45, 4.31, 6.96], [-2.9, 5.53, 7.19], [-1.45, 2.72, 7.77], [-2.9, 2.7, 8.78], [-2.9, 5.56, 9.01], [-1.45, 5.52, 9.98], [-2.9, 2.8, 10.67], [-1.45, 3.97, 10.76], [-1.45, 1.45, 10.86], [-2.9, 2.64, 12.61], [-0.0, 0.11, 12.74], [-1.45, 1.28, 12.78], [-2.9, 4.16, 13.55], [-1.45, 4.11, 14.53], [-1.45, 1.41, 14.64], [-2.9, 1.36, 15.62], [-1.45, 4.23, 16.39], [-2.9, 5.41, 16.43], [-0.0, 2.88, 16.56], [-1.45, 4.06, 18.31], [-1.45, 1.53, 18.44], [-2.9, 2.71, 18.48], [-1.45, 5.59, 19.25], [-2.9, 5.54, 20.23], [-2.9, 2.83, 20.34], [-1.45, 2.78, 21.32], [-2.9, 0.05, 22.09], [-1.45, 1.23, 22.13], [-1.45, 4.31, 22.26], [-2.9, 5.48, 24.03], [-5.81, 2.97, 24.24], [-1.48, 4.13, 24.15], [-2.9, 1.39, 24.96], [-1.47, 1.36, 26.0], [-1.53, 4.23, 26.04], [-5.8, 4.18, 26.8], [-1.44, 1.38, 27.87], [-5.8, 2.62, 27.88], [-5.8, 0.14, 27.89], [-4.35, 1.14, 6.93], [-4.35, 4.31, 6.96], [-5.81, 5.53, 7.19], [-4.35, 2.72, 7.77], [-5.81, 2.7, 8.78], [-5.8, 5.56, 9.01], [-4.35, 5.52, 9.98], [-5.8, 2.8, 10.67], [-4.35, 3.97, 10.76], [-4.35, 1.45, 10.86], [-5.81, 2.64, 12.61], [-2.9, 0.11, 12.74], [-4.35, 1.28, 12.78], [0.0, 4.16, 13.55], [-4.35, 4.11, 14.53], [-4.35, 1.41, 14.64], [0.0, 1.36, 15.62], [-4.35, 4.23, 16.39], [0.0, 5.41, 16.43], [-2.9, 2.88, 16.56], [-4.35, 4.06, 18.31], [-4.35, 1.53, 18.44], [0.0, 2.71, 18.48], [-4.35, 5.59, 19.25], [0.0, 5.54, 20.23], [0.0, 2.83, 20.34], [-4.35, 2.78, 21.32], [0.0, 0.05, 22.09], [-4.35, 1.23, 22.13], [-4.35, 4.31, 22.26], [-5.81, 5.48, 24.07], [-2.9, 2.93, 24.13], [-4.33, 4.13, 24.15], [-5.8, 1.39, 25.0], [-4.33, 1.36, 26.0], [-4.27, 4.23, 26.04], [-2.9, 4.2, 27.13], [-4.36, 1.38, 27.87], [-2.9, 2.64, 28.06], [-2.9, 0.13, 28.08], [-5.8, 5.54, 41.07], [-5.8, 2.84, 41.07], [-1.45, 4.19, 41.03], [-4.35, 4.19, 41.03], [-2.9, 2.84, 40.99], [-2.9, 5.54, 40.99], [-5.8, 1.38, 39.95], [-4.3, 4.19, 38.92], [-1.5, 4.19, 38.92], [-2.9, 5.59, 38.87], [-2.9, 2.78, 38.87], [-1.5, 1.38, 38.83], [-4.3, 1.38, 38.83], [-5.8, 4.19, 37.8], [-2.9, 2.73, 36.76], [-2.9, 0.03, 36.76], [-4.35, 1.38, 36.72], [-1.45, 1.38, 36.72], [-5.8, 0.03, 36.68], [-5.8, 2.73, 36.68], [-2.9, 4.19, 35.64], [-1.4, 1.38, 34.61], [-4.41, 1.38, 34.61], [-5.8, 2.78, 34.57], [-5.8, 5.59, 34.57], [-4.41, 4.19, 34.53], [-1.4, 4.19, 34.53], [-2.9, 1.38, 33.49], [-5.8, 5.54, 32.45], [-5.8, 2.84, 32.45], [-1.45, 4.19, 32.41], [-4.35, 4.19, 32.41], [-2.9, 2.84, 32.37], [-2.9, 5.54, 32.37], [-5.8, 1.38, 31.34], [-4.3, 4.19, 30.3], [-1.5, 4.19, 30.3], [-2.9, 5.59, 30.26], [-2.9, 2.78, 30.26], [-1.5, 1.38, 30.22], [-4.3, 1.38, 30.22], [-5.8, 4.19, 29.18]], "relaxed_positions_A": [[-1.45, 1.14, 6.93], [-1.45, 4.31, 6.96], [-2.9, 5.53, 7.19], [-1.45, 2.72, 7.77], [-2.9, 2.7, 8.78], [-2.9, 5.56, 9.01], [-1.45, 5.52, 9.98], [-2.9, 2.8, 10.67], [-1.45, 3.97, 10.76], [-1.45, 1.45, 10.86], [-2.9, 2.64, 12.61], [0.0, 0.11, 12.74], [-1.45, 1.28, 12.78], [-2.9, 4.16, 13.55], [-1.45, 4.11, 14.53], [-1.45, 1.41, 14.64], [-2.9, 1.36, 15.62], [-1.45, 4.23, 16.39], [-2.9, 5.41, 16.43], [0.0, 2.88, 16.56], [-1.45, 4.06, 18.31], [-1.45, 1.53, 18.44], [-2.9, 2.71, 18.48], [-1.45, 5.59, 19.25], [-2.9, 5.54, 20.23], [-2.9, 2.83, 20.34], [-1.45, 2.78, 21.32], [-2.9, 0.05, 22.09], [-1.45, 1.23, 22.13], [-1.45, 4.31, 22.26], [-2.9, 5.49, 24.02], [-5.81, 2.95, 24.17], [-1.47, 4.12, 24.17], [-2.9, 1.39, 25.0], [-1.45, 1.37, 25.99], [-1.49, 4.23, 26.02], [-5.81, 4.2, 26.9], [-1.44, 1.38, 27.9], [-5.81, 2.71, 27.88], [-5.81, 0.07, 27.91], [-4.35, 1.14, 6.93], [-4.35, 4.31, 6.96], [-5.81, 5.53, 7.19], [-4.35, 2.72, 7.77], [-5.81, 2.7, 8.78], [-5.8, 5.56, 9.01], [-4.35, 5.52, 9.98], [-5.8, 2.8, 10.67], [-4.35, 3.97, 10.76], [-4.35, 1.45, 10.86], [-5.81, 2.64, 12.61], [-2.9, 0.11, 12.74], [-4.35, 1.28, 12.78], [0.0, 4.16, 13.55], [-4.35, 4.11, 14.53], [-4.35, 1.41, 14.64], [0.0, 1.36, 15.62], [-4.35, 4.23, 16.39], [0.0, 5.41, 16.43], [-2.9, 2.88, 16.56], [-4.35, 4.06, 18.31], [-4.35, 1.53, 18.44], [0.0, 2.71, 18.48], [-4.35, 5.59, 19.25], [0.0, 5.54, 20.23], [0.0, 2.83, 20.34], [-4.35, 2.78, 21.32], [0.0, 0.05, 22.09], [-4.35, 1.23, 22.13], [-4.35, 4.31, 22.26], [-5.81, 5.48, 24.04], [-2.9, 2.92, 24.13], [-4.34, 4.12, 24.17], [-5.81, 1.4, 25.0], [-4.36, 1.37, 25.99], [-4.31, 4.23, 26.02], [-2.9, 4.21, 27.07], [-4.37, 1.39, 27.9], [-2.9, 2.67, 27.96], [-2.9, 0.12, 27.97], [-5.84, 5.64, 41.02], [-5.84, 2.94, 41.02], [-1.48, 4.29, 40.98], [-4.39, 4.29, 40.98], [-2.94, 2.94, 40.94], [-2.94, 5.64, 40.94], [-5.84, 1.49, 39.9], [-4.33, 4.29, 38.87], [-1.54, 4.29, 38.87], [-2.94, 5.69, 38.83], [-2.94, 2.89, 38.83], [-1.54, 1.49, 38.79], [-4.33, 1.49, 38.79], [-5.84, 4.29, 37.75], [-2.94, 2.83, 36.71], [-2.94, 0.14, 36.71], [-4.39, 1.49, 36.67], [-1.48, 1.49, 36.67], [-5.84, 0.14, 36.63], [-5.84, 2.83, 36.63], [-2.94, 4.29, 35.6], [-1.41, 1.51, 34.57], [-4.4, 1.54, 34.58], [-5.83, 2.95, 34.31], [-5.81, 5.75, 34.58], [-4.41, 4.34, 34.46], [-1.45, 4.32, 34.47], [-2.91, 1.44, 33.49], [-5.81, 5.6, 32.32], [-5.81, 2.78, 32.23], [-1.42, 4.22, 32.44], [-4.39, 4.22, 32.41], [-2.91, 2.87, 32.29], [-2.9, 5.65, 32.28], [-5.81, 1.36, 31.05], [-4.2, 4.22, 30.31], [-1.62, 4.22, 30.32], [-2.9, 5.72, 30.31], [-2.9, 2.73, 30.26], [-1.46, 1.4, 29.81], [-4.35, 1.4, 29.81], [-5.81, 4.18, 29.53]], "largest_force_eV_per_A": 0.032}, "run_times": ["structure search with the learned potential PET-MAD and D3 (122 atoms): 330 s on 16 vCPUs (AMD EPYC).", "r²SCAN+rVV10 potentials and edges of a bulk crystal in our DFT code (10 atoms): 5 s on 16 vCPUs (Intel Xeon).", "HSE06 band edges of a bulk crystal in our DFT code (10 atoms): 27 s on 16 vCPUs (Intel Xeon).", "r²SCAN+rVV10 relaxation of a slab in our DFT code, 7 runs (42 to 122 atoms): 138 to 3,731 s each on 16 vCPUs (Intel Xeon).", "r²SCAN+rVV10 single point of a slab in our DFT code, 2 runs (122 atoms): 319 to 584 s each on 60 vCPUs (Intel Xeon).", "r²SCAN+rVV10 single point of a slab in our DFT code, 3 runs (42 to 80 atoms): 109 to 171 s each on 16 vCPUs (Intel Xeon)."]}